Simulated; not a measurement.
{"material": "P4₂/n Ag₄SiO₄(110) on P4₂/mnm MgTa₂O₆(101)", "family": "junctions of semiconductors and insulators", "design": {"substrate": "MgTa2O6", "film": "Ag4SiO4", "fit": 1}, "method": "One abrupt interface between two stoichiometric slabs in vacuum, at 0 K, with the film strained to the substrate. Each crystal was relaxed beforehand in r²SCAN+rVV10 in VASP. The learned potential PET-MAD ranked its faces and endings, and with D3 chose the arrangement, and but for a ferromagnet set the film's thinning and inner displacements and each slab's far face, which DFT holds as they are. r²SCAN+rVV10 in our DFT code (PAW, 480 eV, dipole correction) relaxed up to 6 Å on each side of the interface, and the same atoms of each slab alone, for up to three pairs of endings. The values are those of the pair with the highest work of separation less what its two cuts cost in the potential. Band edges are those of the unstrained bulk crystals in HSE06, plus any spin–orbit shift from r²SCAN in VASP, lined up by the atoms' potentials in each slab's middle, and followed to the interface along any field there.", "check_against_measurements": {"summary": "The valence offsets were compared with published measurements on 103 pairs, whatever face was measured, and the conduction offsets on 40, many of them derived from measured gaps. They were 0.91 and 0.93 eV off (root mean square). Half of the valence offsets were within 0.38 eV, but 19 missed by over 1 eV, and the worst by 3.9 eV. Sorted afterwards, those with a face that is said to be made neutral by a partly filled plane, or with a warning of a field, did no better than predicting no change, and those with a gap of over 6 eV were about 1.2 eV off. The work and the dipole are unchecked. About a fifth of the library was added after this comparison: most of its magnets, ordered alloys and semimetals, every crystal of over 24 atoms, and those with Pr, Nd or a noble gas.", "properties": {"valence offset": {"bar": "missed, with a mean error in a change of 0.92 eV, against a bar of 0.35 and 1.76 for predicting no change", "least_change_taken_as_resolved": "0.95 eV"}, "conduction offset": {"bar": "missed, with a mean error in a change of 0.70 eV, against a bar of 0.35 and 1.42 for predicting no change", "least_change_taken_as_resolved": "0.95 eV"}}}, "known_limit": "An outer plane is only partly filled on MgTa₂O₆(101) (which keeps MgO₂ of a plane of Mg₂O₄). Such a face's bare levels may be far from a real surface's, and so may the line-up where the crystals hardly bond. The comparison with measurements didn't count these among its partly filled polar planes.", "warnings": ["Nothing tests whether the two crystals would react, or whether this interface could be grown. Other faces, endings or oxygen contents can give very different values."], "substrate": {"formula": "MgTa2O6", "space_group": "P4_2/mnm", "lattice_lengths_A": [4.706, 4.706, 9.176], "face": "(101)", "cells_in_the_ending": 1, "outer_planes_before_relaxing": "MgO₂, Ta₂O₄ at 1.5 Å, Ta₂O₄ at 2.9 Å", "hse06_gap_eV": 4.44, "spin_orbit_coupling_included": true, "bare_ionisation_energy_eV": 7.89, "bare_electron_affinity_eV": 3.44}, "film": {"formula": "Ag4SiO4", "space_group": "P4_2/n", "lattice_lengths_A": [7.396, 7.396, 4.676], "face": "(110)", "cells_in_the_ending": 1, "outer_planes_before_relaxing": "Ag₂, Ag₂O₂ at 1.1 Å, O₂ at 1.7 Å, Si₂ at 2.3 Å", "hse06_gap_eV": 1.8, "spin_orbit_coupling_included": true, "bare_ionisation_energy_eV": 5.42, "bare_electron_affinity_eV": 3.63}, "fit": "1 cell of Ag₄SiO₄(110) on 1 of MgTa₂O₆(101), with [001] along [010], in 48.5 Å² and 180 atoms; the film is strained by +0.6% and −1.4% in the plane and +0.8% along its normal", "values": {"valence_offset_eV": 2.35, "conduction_offset_eV": -0.3, "work_of_separation_J_per_m2": 1.11, "shortest_distance_across_A": 1.96, "interface_dipole_eV": -0.12, "alignment": "straddling (type I), with the lower conduction edge in Ag₄SiO₄ and the higher valence edge in Ag₄SiO₄"}, "standard_errors": {}, "definitions": {"valence_offset_eV": "The film's valence edge less the substrate's.", "conduction_offset_eV": "The film's conduction edge less the substrate's.", "work_of_separation_J_per_m2": "The energy to part the interface into two relaxed slabs, with the film still strained.", "shortest_distance_across_A": "The shortest distance between an atom of the substrate and one of the film.", "interface_dipole_eV": "How far joining raises the film's levels against the substrate's, from where a common vacuum level puts them."}, "search": ["the learned potential PET-MAD, with D3's dispersion, relaxed 32 placings, and has a work of separation of 1.16 J/m² for this one", "MgTa₂O₆ ends, before relaxing and in one cell of its face, in MgO₂, Ta₂O₄ at 1.5 Å, Ta₂O₄ at 2.9 Å", "Ag₄SiO₄ ends, before relaxing and in one cell of its face, in Ag₂, Ag₂O₂ at 1.1 Å, O₂ at 1.7 Å, Si₂ at 2.3 Å"], "other_endings": [], "bonding": "shortest distance across 1.96 Å (O–Mg, the film's atom first); contacts within 1.17 times their covalent radii and 0.7 Å of both atoms' shortest: O–Mg 2.1 per nm² at 1.96 Å, Ag–O 4.1 per nm² at 2.09–2.23 Å", "structure": {"cell_A": [[4.706, 0.0, 0.0], [0.0, 10.312, 0.0], [0.0, 0.0, 60.48]], "symbols": "O Mg O O O Ta Ta O O O O Ta Ta O O O O Mg Mg O O O O Ta Ta O O O O Ta Ta O O O O Mg Mg O O O O Ta Ta O O O O Ta Ta O O O O Mg Mg O O O O Ta Ta O O O O Ta Ta O O O O Mg Mg O O O O Ta Ta O O O O Ta Ta O O O Mg O Ag Ag O O Ag Ag O O Si Si O O Ag Ag O O Ag Ag Ag Ag O O Ag Ag O O Si Si O O Ag Ag O O Ag Ag Ag Ag O O Ag Ag O O Si Si O O Ag Ag O O Ag Ag Ag Ag O O Ag Ag O O Si Si O O Ag Ag O O Ag Ag Ag Ag O O Ag Ag O O Si Si O O Ag Ag O O Ag Ag", "substrate_atoms": 90, "positions_from_the_learned_potential_A": [[4.17, 10.28, 6.75], [0.15, 1.8, 7.16], [1.29, 3.39, 6.93], [3.35, 2.4, 8.32], [3.88, 7.61, 8.1], [4.54, 9.39, 8.3], [2.14, 4.16, 8.37], [1.37, 5.85, 8.38], [1.13, 0.64, 8.5], [3.34, 10.02, 9.59], [3.77, 4.89, 9.3], [0.02, 6.63, 9.57], [2.4, 1.44, 9.71], [1.37, 3.18, 9.8], [1.0, 8.35, 9.66], [3.75, 2.05, 11.0], [3.34, 7.14, 10.94], [4.66, 3.93, 11.07], [2.32, 8.99, 11.07], [0.97, 5.75, 11.13], [1.41, 0.57, 11.2], [3.24, 4.54, 12.36], [3.81, 9.69, 12.36], [0.0, 1.16, 12.45], [2.35, 6.31, 12.45], [1.4, 8.03, 12.64], [0.95, 2.88, 12.64], [3.3, 1.85, 13.67], [3.76, 7.01, 13.67], [0.0, 8.73, 13.86], [2.35, 3.57, 13.86], [1.46, 5.35, 13.95], [0.9, 0.2, 13.95], [3.76, 4.16, 15.13], [3.3, 9.31, 15.13], [0.0, 6.02, 15.25], [2.35, 0.86, 15.25], [0.95, 7.88, 15.36], [1.4, 2.72, 15.36], [3.25, 6.68, 16.54], [3.81, 1.53, 16.54], [0.0, 3.3, 16.64], [2.35, 8.46, 16.64], [1.4, 10.18, 16.82], [0.95, 5.02, 16.82], [3.3, 4.0, 17.86], [3.76, 9.16, 17.86], [0.0, 0.57, 18.04], [2.35, 5.72, 18.04], [1.46, 7.5, 18.14], [0.9, 2.34, 18.14], [3.76, 6.3, 19.32], [3.3, 1.15, 19.32], [0.0, 8.16, 19.43], [2.35, 3.01, 19.43], [0.95, 10.03, 19.55], [1.4, 4.87, 19.55], [3.25, 8.83, 20.73], [3.81, 3.67, 20.73], [0.0, 5.45, 20.83], [2.35, 0.3, 20.83], [1.4, 2.01, 21.01], [0.95, 7.17, 21.01], [3.3, 6.15, 22.04], [3.76, 0.99, 22.04], [4.7, 2.72, 22.24], [2.35, 7.86, 22.19], [1.45, 9.63, 22.32], [0.89, 4.5, 22.34], [3.73, 8.43, 23.53], [3.33, 3.3, 23.54], [4.68, 0.01, 23.55], [2.32, 5.11, 23.61], [1.0, 1.88, 23.74], [1.4, 6.98, 23.72], [3.39, 0.7, 24.95], [3.78, 5.78, 24.94], [0.01, 7.53, 24.98], [2.36, 2.44, 25.08], [1.43, 4.16, 25.34], [0.98, 9.3, 25.03], [3.48, 8.38, 26.27], [3.75, 3.2, 26.28], [4.58, 4.86, 26.42], [2.25, 9.95, 26.2], [1.58, 1.42, 26.52], [0.93, 6.66, 26.46], [3.43, 5.56, 27.75], [2.34, 7.28, 27.79], [1.71, 9.28, 27.84], [0.33, 6.72, 53.72], [2.22, 1.56, 53.73], [0.84, 3.23, 53.31], [1.7, 8.39, 53.3], [2.14, 4.79, 52.91], [0.41, 9.95, 52.9], [3.29, 6.47, 52.49], [3.96, 1.32, 52.49], [0.08, 2.63, 51.99], [2.46, 7.79, 51.99], [3.83, 3.82, 51.4], [3.43, 8.97, 51.41], [0.26, 5.56, 50.76], [2.3, 0.41, 50.76], [1.5, 7.31, 50.74], [1.05, 2.15, 50.74], [2.67, 3.74, 49.65], [4.59, 8.9, 49.66], [4.6, 1.58, 49.0], [2.66, 6.75, 49.0], [1.02, 8.36, 47.94], [1.54, 3.2, 47.94], [2.26, 10.08, 47.85], [0.3, 4.91, 47.86], [3.41, 1.46, 47.25], [3.85, 6.62, 47.26], [0.09, 7.83, 46.7], [2.47, 2.67, 46.7], [3.85, 9.04, 46.14], [3.41, 3.89, 46.15], [0.3, 0.43, 45.55], [2.26, 5.59, 45.55], [1.54, 2.14, 45.46], [1.01, 7.29, 45.46], [2.66, 8.91, 44.41], [4.61, 3.75, 44.41], [4.6, 6.74, 43.73], [2.66, 1.59, 43.72], [1.02, 3.21, 42.67], [1.54, 8.36, 42.67], [2.26, 4.92, 42.58], [0.3, 10.07, 42.59], [3.41, 6.62, 41.98], [3.85, 1.46, 41.99], [0.09, 2.67, 41.43], [2.47, 7.83, 41.43], [3.85, 3.89, 40.87], [3.41, 9.04, 40.88], [0.3, 5.59, 40.28], [2.26, 0.43, 40.28], [1.54, 7.3, 40.19], [1.01, 2.14, 40.19], [2.66, 3.75, 39.13], [4.61, 8.91, 39.14], [4.6, 1.58, 38.45], [2.66, 6.75, 38.45], [1.02, 8.36, 37.39], [1.54, 3.2, 37.4], [2.26, 10.08, 37.31], [0.3, 4.91, 37.31], [3.41, 1.46, 36.71], [3.85, 6.62, 36.71], [0.09, 7.83, 36.16], [2.47, 2.67, 36.16], [3.85, 9.04, 35.6], [3.41, 3.89, 35.6], [0.3, 0.43, 35.01], [2.26, 5.59, 35.01], [1.54, 2.14, 34.92], [1.01, 7.29, 34.92], [2.61, 8.93, 33.86], [4.55, 3.75, 33.84], [4.55, 6.72, 33.24], [2.63, 1.63, 33.12], [0.93, 3.25, 32.1], [1.39, 8.31, 32.16], [2.21, 4.93, 32.05], [0.27, 10.1, 32.04], [3.36, 6.67, 31.52], [3.88, 1.49, 31.38], [0.01, 2.8, 30.81], [2.38, 7.84, 30.93], [3.68, 3.96, 30.37], [3.2, 9.16, 30.47], [0.21, 5.65, 29.95], [2.12, 0.68, 29.96], [1.63, 7.19, 29.63], [0.92, 2.39, 29.53], [2.05, 4.0, 28.62], [0.05, 9.29, 29.1]], "relaxed_positions_A": [[4.17, 10.28, 6.75], [0.15, 1.8, 7.16], [1.29, 3.39, 6.93], [3.35, 2.4, 8.32], [3.88, 7.61, 8.1], [4.54, 9.39, 8.3], [2.14, 4.16, 8.37], [1.37, 5.85, 8.38], [1.13, 0.64, 8.5], [3.34, 10.02, 9.59], [3.77, 4.89, 9.3], [0.02, 6.63, 9.57], [2.4, 1.44, 9.71], [1.37, 3.18, 9.8], [1.0, 8.35, 9.66], [3.75, 2.05, 11.0], [3.34, 7.14, 10.94], [4.66, 3.93, 11.07], [2.32, 8.99, 11.07], [0.97, 5.75, 11.13], [1.41, 0.57, 11.2], [3.24, 4.54, 12.36], [3.81, 9.69, 12.36], [0.0, 1.16, 12.45], [2.35, 6.31, 12.45], [1.4, 8.03, 12.64], [0.95, 2.88, 12.64], [3.3, 1.85, 13.67], [3.76, 7.01, 13.67], [0.0, 8.73, 13.86], [2.35, 3.57, 13.86], [1.46, 5.35, 13.95], [0.9, 0.2, 13.95], [3.76, 4.16, 15.13], [3.3, 9.31, 15.13], [0.0, 6.02, 15.25], [2.35, 0.86, 15.25], [0.95, 7.88, 15.36], [1.4, 2.72, 15.36], [3.25, 6.68, 16.54], [3.81, 1.53, 16.54], [0.0, 3.3, 16.64], [2.35, 8.46, 16.64], [1.4, 10.18, 16.82], [0.95, 5.02, 16.82], [3.3, 4.0, 17.86], [3.76, 9.16, 17.86], [0.0, 0.57, 18.04], [2.35, 5.72, 18.04], [1.46, 7.5, 18.14], [0.9, 2.34, 18.14], [3.76, 6.3, 19.32], [3.3, 1.15, 19.32], [0.0, 8.16, 19.43], [2.35, 3.01, 19.43], [0.95, 10.03, 19.55], [1.4, 4.87, 19.55], [3.25, 8.83, 20.73], [3.81, 3.67, 20.73], [0.0, 5.45, 20.83], [2.35, 0.3, 20.83], [1.4, 2.01, 21.01], [0.95, 7.17, 21.01], [3.3, 6.15, 22.04], [3.76, 0.99, 22.04], [4.7, 2.72, 22.26], [2.36, 7.86, 22.21], [1.45, 9.64, 22.31], [0.89, 4.5, 22.33], [3.73, 8.43, 23.52], [3.32, 3.3, 23.53], [4.68, 0.01, 23.57], [2.33, 5.12, 23.63], [1.0, 1.89, 23.74], [1.4, 6.99, 23.72], [3.38, 0.71, 24.95], [3.8, 5.78, 24.95], [-0.0, 7.53, 25.0], [2.37, 2.46, 25.09], [1.43, 4.17, 25.33], [0.98, 9.3, 25.05], [3.47, 8.38, 26.27], [3.76, 3.21, 26.27], [4.59, 4.87, 26.48], [2.24, 9.97, 26.22], [1.57, 1.44, 26.52], [0.93, 6.67, 26.49], [3.37, 5.56, 27.72], [2.33, 7.31, 27.8], [1.69, 9.29, 27.84], [0.33, 6.74, 53.71], [2.21, 1.59, 53.72], [0.84, 3.25, 53.29], [1.7, 8.41, 53.29], [2.13, 4.81, 52.89], [0.41, 9.98, 52.89], [3.29, 6.49, 52.48], [3.95, 1.34, 52.47], [0.08, 2.65, 51.98], [2.46, 7.81, 51.98], [3.83, 3.84, 51.39], [3.42, 9.0, 51.39], [0.25, 5.59, 50.75], [2.29, 0.43, 50.74], [1.5, 7.33, 50.73], [1.04, 2.17, 50.73], [2.67, 3.76, 49.64], [4.59, 8.92, 49.64], [4.6, 1.61, 48.99], [2.66, 6.77, 48.98], [1.01, 8.39, 47.93], [1.54, 3.22, 47.93], [2.26, 10.1, 47.84], [0.29, 4.94, 47.84], [3.41, 1.48, 47.24], [3.85, 6.64, 47.24], [0.09, 7.85, 46.69], [2.47, 2.7, 46.69], [3.85, 9.07, 46.13], [3.41, 3.91, 46.13], [0.29, 0.45, 45.54], [2.26, 5.61, 45.54], [1.54, 2.16, 45.45], [1.01, 7.32, 45.45], [2.65, 8.93, 44.39], [4.6, 3.78, 44.39], [4.6, 6.76, 43.71], [2.66, 1.61, 43.71], [1.01, 3.23, 42.65], [1.54, 8.38, 42.65], [2.26, 4.94, 42.57], [0.29, 10.09, 42.57], [3.41, 6.64, 41.97], [3.85, 1.48, 41.97], [0.09, 2.7, 41.42], [2.47, 7.85, 41.42], [3.85, 3.91, 40.86], [3.41, 9.07, 40.86], [0.29, 5.61, 40.27], [2.26, 0.46, 40.27], [1.54, 7.32, 40.18], [1.01, 2.16, 40.18], [2.65, 3.77, 39.12], [4.6, 8.93, 39.12], [4.6, 1.61, 38.44], [2.66, 6.77, 38.44], [1.01, 8.39, 37.38], [1.54, 3.22, 37.38], [2.26, 10.1, 37.3], [0.29, 4.94, 37.3], [3.41, 1.48, 36.7], [3.85, 6.64, 36.7], [0.09, 7.85, 36.15], [2.47, 2.7, 36.14], [3.85, 9.07, 35.59], [3.41, 3.91, 35.59], [0.29, 0.45, 34.99], [2.26, 5.61, 35.0], [1.54, 2.16, 34.91], [1.01, 7.32, 34.91], [2.58, 8.98, 33.86], [4.56, 3.78, 33.83], [4.54, 6.72, 33.24], [2.61, 1.64, 33.1], [0.91, 3.29, 32.07], [1.38, 8.34, 32.15], [2.22, 4.95, 32.09], [0.24, 10.14, 32.08], [3.35, 6.7, 31.51], [3.86, 1.52, 31.35], [-0.02, 2.83, 30.79], [2.37, 7.87, 30.94], [3.65, 3.99, 30.33], [3.18, 9.19, 30.45], [0.19, 5.7, 29.96], [2.1, 0.72, 29.96], [1.62, 7.22, 29.63], [0.89, 2.42, 29.49], [2.02, 4.03, 28.64], [0.03, 9.31, 29.11]], "largest_force_eV_per_A": 0.074}, "run_times": ["structure search with the learned potential PET-MAD and D3 (180 atoms): 457 s on 16 vCPUs (AMD EPYC).", "r²SCAN+rVV10 potentials and edges of a bulk crystal in our DFT code, 2 runs (18 atoms): 7 to 8 s each on 16 vCPUs (AMD EPYC).", "HSE06 band edges of a bulk crystal in our DFT code, 2 runs (18 atoms): 10 to 15 s each on 16 vCPUs (AMD EPYC, Intel Xeon).", "r²SCAN+rVV10 relaxation of a slab in our DFT code, 3 runs (90 to 180 atoms): 155 to 1,272 s each on 16 vCPUs (Intel Xeon).", "r²SCAN+rVV10 single point of a slab in our DFT code, 3 runs (90 to 180 atoms): 82 to 181 s each on 16 vCPUs (AMD EPYC, Intel Xeon)."]}